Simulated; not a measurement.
{"property": "cleavage", "host": "Bi2O2Se", "host_structure": "anti-ThCr2Si2-type", "plane": "(1 0 1)", "series": ["The cleavage of anti-ThCr2Si2-type Bi2O2Se", "The cleavage of anti-ThCr2Si2-type crystals on (1 0 1)"], "definition": "The work of separation is the energy to part the crystal at a cut, per unit area, and so is the sum of the two new faces' energies. The rigid one moves the two sides apart with no atom relaxed, and the traction is its slope with the opening. The cut is the one with the lowest relaxed work that was found in the plane's own cell, and the lowest work also counts any wider cell that was searched. Griffith's toughness is the stress intensity at which a sharp mode-I crack on this plane releases the lowest work, by anisotropic elasticity in plane strain. It is given as a range over the directions of the crack's front. It leaves out lattice trapping and plastic flow, so a ductile metal's real toughness is far higher. The z axis is the plane's normal, so a slab's upper face is (1 0 1).", "method": "r²SCAN in VASP 6.6.1 (a patched build), on 25 atoms that are 18.6 Å thick, in a cell of 3.89 × 6.74 Å at 73°, with about 12.5 Å of vacuum once they're apart. The learned potential PET-MAD ranked 8 cuts of the plane's own cell, and searched the lowest for other forms, in 46 relaxations from shakes and bursts of heat. It searched 2 doubled cells and the 2×2 one likewise, for reconstructions and stepped cuts, in 1023 more. r²SCAN then relaxed the starts that are listed, and every value and structure here is DFT's. No atom was added or removed, and a reconstruction of a longer period would be missed. Forms in which N or O pairs as in a molecule were left out, where there was any other. Proposed forms in which a layer peels off were left out, since in a metastable crystal they begin another phase. So were clean faces on which the search's heat or hard shakes had put an atom on another element's site, or sunk one metal below another, which takes diffusion. The slab's middle, with 7 of its atoms, was held as in the crystal. The rest was relaxed on 8 k-points, and the energy is on 20 k-points, with Gaussian smearing of 0.07 eV and, where its faces differ, a dipole correction. A relaxation had that only if the slab has a gap and its two vacuum levels differ by over 1 eV. The closed cell has the same points in the plane, and its cut was opened by lengthening its third vector. All values are from plane waves to 600 eV and the PAW datasets Bi_d_GW, O_GW_new and Se_GW. Stresses were corrected for the basis's Pulay stress. Moments, parallel on each face, were tried on the atoms that lose bonds, in the rigid cut and in any low slab with a gap under 0.6 eV. A magnetic state is given if it's over 4 meV lower, so where moments are just setting in, a traction can be too high by a few per cent of the peak. PBEsol and r²SCAN+rVV10 repeated the key energies, and the traction at r²SCAN's peak, as single points on its structures, strained to their own lattices, but for r²SCAN+rVV10, which is on r²SCAN's. HSE06 repeated the relaxed work on the unstrained structures and 8 k-points, with r²SCAN's change to the finer mesh added. The other functionals had the starting moments of r²SCAN's magnetic states, and tried no others. Bader's charges are from critic2. Neighbours are listed out to 2.83 Å, or to 1.22 times the nearest one's distance if that is more, and gaps are those on the k-mesh. There is no spin–orbit coupling, zero-point motion or temperature.", "known_errors": "On the cases calculated so far, the main method missed its check against published measurements, most of them taken from abstracts or at second hand: Griffith's toughness was off by 31% (0.18 MPa√m) at the median of 37 measured planes of brittle crystals, and too low in 25, and the order was right in 92% of the pairs whose measurements differ by over 30%. The plane of lowest toughness was one that is seen to cleave most readily in 36 of 47 crystals. In a sample of planes, a finer k-mesh or a thicker slab moved the work by under 1%, but by 3% where a face reconstructs deeply. Single points in a second code, our DFT code, on the same structures gave most works within 2%, and all within about 4%. With dispersion a slab still attracts its images: twice the vacuum raised such functionals' works by up to 0.013 J/m², which is 3% of a layered crystal's. A harder search of the wider cells was then added wherever a wider form competes, except in metallic elements, but such a plane may have a still lower one. The traction is that of the cut of the lowest rigid work, and on the learned potential another cut's peak is over 10% lower in 4% of planes.", "rigid_work_of_separation_J_per_m2": {"r2SCAN": 1.707, "PBEsol": 1.69, "r2SCAN+rVV10": 2.1}, "relaxed_work_of_separation_J_per_m2": {"r2SCAN": 0.938, "PBEsol": 1.063, "r2SCAN+rVV10": 1.337, "HSE06": 0.772}, "agreement_on_the_lowest_work": "The methods span 0.565 J/m², or 55% of their mean size.", "peak_traction_GPa": {"r2SCAN": 10.3, "PBEsol": 10.8, "r2SCAN+rVV10": 11.5}, "agreement_on_the_traction": "The methods span 1.2 GPa, or 11% of their mean size.", "opening_at_the_peak_r2SCAN_ang": 0.6, "Griffith_toughness_r2SCAN_MPa_sqrt_m": [0.256, 0.323], "stiffness_along_the_normal_r2SCAN_GPa": 150, "cut": {"bonds_broken_in_the_cell": "2 Bi–O of 2.32 Å, 2 O–O of 2.75 Å, 4 Bi–Se of 3.30 Å, 1 Se–Se of 3.89 Å", "outermost_atoms": "1 Bi on both faces", "gap_between_its_atomic_planes_ang": 1.1, "bonds_broken_per_nm2": 35.8, "rigid_work_per_broken_bond_r2SCAN_eV": 0.3}, "perfect_crystal_r2SCAN": {"space_group": "I4/mmm (139)", "conventional_cell_to_which_the_indices_refer": {"a_ang": 3.895, "c_ang": 12.293}, "gap_eV": 0.83, "atoms": [{"element": "Bi", "neighbours_ang": "4 O at 2.319", "bader_charge_e": 1.76}, {"element": "O", "neighbours_ang": "4 Bi at 2.319, 4 O at 2.754", "bader_charge_e": -1.23}, {"element": "Se", "neighbours_ang": "8 Bi at 3.297, 8 O at 3.638, 4 Se at 3.895", "bader_charge_e": -1.05}]}, "rigid_opening_r2SCAN": {"columns": ["opening_ang", "energy_J_per_m2", "traction_GPa", "gap_eV"], "rows": ["0 | 0.0 | -0.04 | 0.82", "0.15 | 0.043 | 5.32 | 0.8", "0.3 | 0.148 | 8.43 | 0.72", "0.45 | 0.287 | 9.93 | 0.66", "0.6 | 0.439 | 10.3 | 0.62", "0.8 | 0.642 | 9.87 | 0.58", "1.05 | 0.873 | 8.52 | 0.57", "1.4 | 1.132 | 6.35 | 0.58", "1.9 | 1.381 | 3.82 | 0.63", "2.6 | 1.566 | 1.74 | 0.71", "3.6 | 1.666 | 0.53 | 0.78", "apart | 1.707 | – | 0.82"]}, "starts_on_the_coarser_mesh_r2SCAN": [{"start": "the rigid cut", "work_J_per_m2": 0.94, "ended": "as the one given"}, {"start": "a shake of the best", "work_J_per_m2": 0.94}], "relaxed_slab_r2SCAN": {"slab_gap_eV": 1.29, "ionisation_energy_of_the_highest_filled_level_which_may_be_a_surface_state_eV": 4.56, "outermost_atoms_of_either_face": [{"element": "Bi", "depth_ang": 0.0, "moved_outwards_ang": -0.22, "moved_sideways_ang": 0.44, "neighbours_ang": "1 O at 2.171, 2 O at 2.328", "bader_charge_e": 1.6}, {"element": "O", "depth_ang": 0.18, "moved_outwards_ang": -0.02, "moved_sideways_ang": 0.38, "neighbours_ang": "1 Bi at 2.153, 2 Bi at 2.328, 2 O at 2.679", "bader_charge_e": -1.21}, {"element": "Se", "depth_ang": 1.06, "moved_outwards_ang": 0.03, "moved_sideways_ang": 0.02, "neighbours_ang": "2 Bi at 2.915, 1 O at 3.275, 2 Bi at 3.352, 2 Bi at 3.367, 2 O at 3.515", "bader_charge_e": -0.95}, {"element": "O", "depth_ang": 1.98, "moved_outwards_ang": 0.04, "moved_sideways_ang": 0.17, "neighbours_ang": "1 Bi at 2.171, 2 Bi at 2.285, 1 Bi at 2.412, 2 O at 2.679, 2 O at 2.756", "bader_charge_e": -1.22}, {"element": "Bi", "depth_ang": 2.18, "moved_outwards_ang": 0.22, "moved_sideways_ang": 0.19, "neighbours_ang": "1 O at 2.153, 2 O at 2.285, 1 O at 2.361", "bader_charge_e": 1.8}], "structure": {"cell_ang": [[3.895, 0.0, 0.0], [1.947, 6.448, 0.0], [0.0, 0.0, 30.0]], "atoms_ang": ["Bi 0.000 -7.148 6.468", "O 0.000 -1.963 6.649", "Se 0.000 1.192 7.530", "O -1.947 -1.586 8.450", "Bi 0.000 -2.766 8.647", "Bi 0.000 -6.261 10.086", "O 0.000 -1.127 10.346", "Se 0.000 2.312 11.301", "O -1.947 -0.576 12.217", "Bi 0.000 -1.778 12.580", "Bi 0.000 -5.236 13.675", "O 0.000 0.011 14.056", "Se 0.000 3.529 14.984", "O -1.947 0.599 15.912", "Bi 0.000 -0.602 16.292", "Bi 0.000 -4.060 17.388", "O 0.000 1.185 17.751", "Se 0.000 4.745 18.666", "O -1.947 1.737 19.622", "Bi 0.000 0.423 19.882", "Bi 0.000 -3.072 21.321", "O 0.000 2.196 21.518", "Se 0.000 5.866 22.438", "O -1.947 2.573 23.318", "Bi 0.000 1.310 23.500"]}}, "run_times": ["r²SCAN relaxation of the crystal, in VASP (5 atoms): 398 s on 16 vCPUs (AMD EPYC).", "a search of cuts and their faces on the learned potential PET-MAD (25 atoms): 173 s on 16 vCPUs (AMD EPYC).", "r²SCAN relaxation of a slab, in VASP (25 atoms): 1,146 s on 16 vCPUs (AMD EPYC).", "r²SCAN relaxation of a slab, from a shake, in VASP (25 atoms): 1,871 s on 16 vCPUs (AMD EPYC).", "r²SCAN single point of the closed cell, in VASP, 2 runs (25 atoms): 146 to 305 s each on 16 vCPUs (AMD EPYC, Intel Xeon).", "r²SCAN single point of a slab, in VASP, 3 runs (25 atoms): 276 to 1,811 s each on 16 vCPUs (AMD EPYC).", "r²SCAN single point of a partly opened cut, in VASP, 10 runs (25 atoms): 310 to 452 s each on 16 vCPUs (AMD EPYC, Intel Xeon).", "PBEsol relaxation of the crystal, in VASP (5 atoms): 59 s on 16 vCPUs (Intel Xeon).", "PBEsol single point of the closed cell, in VASP (25 atoms): 226 s on 16 vCPUs (AMD EPYC).", "PBEsol single point of a slab, in VASP, 2 runs (25 atoms): 360 to 458 s each on 16 vCPUs (AMD EPYC, Intel Xeon).", "PBEsol single point of a partly opened cut, in VASP (25 atoms): 348 s on 16 vCPUs (Intel Xeon).", "r²SCAN+rVV10 single point of the closed cell, in VASP (25 atoms): 350 s on 16 vCPUs (AMD EPYC).", "r²SCAN+rVV10 single point of a slab, in VASP, 2 runs (25 atoms): 622 to 821 s each on 16 vCPUs (AMD EPYC, Intel Xeon).", "r²SCAN+rVV10 single point of a partly opened cut, in VASP (25 atoms): 431 s on 16 vCPUs (AMD EPYC).", "HSE06 single point of the closed cell, in VASP (25 atoms): 1,814 s on 32 vCPUs (AMD EPYC).", "HSE06 single point of a slab, in VASP (25 atoms): 2,634 s on 32 vCPUs (AMD EPYC).", "a search of faces in a wider cell on the learned potential PET-MAD, 3 runs (50 to 100 atoms): 1,183 to 4,473 s each on 16 vCPUs (AMD EPYC).", "r²SCAN phonons and stiffness of the unstrained crystal, in VASP (20 atoms): 1,298 s on 32 vCPUs (AMD EPYC)."]}